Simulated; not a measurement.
{"formula": "Ho5O4(TeO3)2Cl3", "space_group": "C2/m", "property": "effective masses", "method": {"name": "r²SCAN without spin–orbit coupling or phonons, as the bare bands' conductivity masses, averaged over each edge's carriers at 300 K", "program": "Our DFT code and BoltzTraP2 26.3.1", "known_error": "We have no test with 4f electrons in the core, and in our tests against HSE06 with spin–orbit coupling, r²SCAN's mean masses were 8% off for the electrons of 12 semiconductors and 13% off for the holes of nine, which were mostly too light."}, "notes": ["A carrier's mass is the harmonic mean over directions.", "The distance to the next band is the least at one k-point, among the states within 0.1 eV of the edge.", "Spin–orbit coupling on its heavy atoms can change the masses markedly.", "Real 4f levels, which are left out, can lie within the gap, and then take the place of a band edge.", "Values are capped at 50 mₑ. A heavier mass is only rough, and the interpolation's noise can make it far too light.", "Coordinates of k are in the reciprocal axes of the conventional cell.", "The remaining notes are on the crystal's structure and ground state.", "Ho is calculated as trivalent, with its 4f electrons held in the core, so their moment and levels are left out. Its PAW file is pslibrary's, regenerated with an added f projector that was set by agreement with VASP.", "The gap in r²SCAN is usually too narrow, but the 4f levels that are left out, above all Pr's and Tb's, can really lie inside a wide gap, and make the real one narrower still.", "The ground state's values with spin–orbit coupling are our DFT code's without it, plus the changes that VASP finds in r²SCAN, since our DFT code can't add it with our PAW files that hold 4f electrons in the core."], "caution": "Some of these results are doubtful; see the notes after them.", "values": {"electron_mass_mₑ": 1.2, "electron_masses_by_direction_mₑ": {"along b": 0.55, "along c": 1.5, "normal to the bc plane": 37}, "electron_density_of_states_mass_mₑ": 3.1, "effective_density_of_conduction_states_at_300_K_per_cm3": 1.4e+20, "conduction_bottom_at": "near k = (0.03, 0.52, −0.49)", "distance_to_the_next_conduction_band_eV": 0.61, "hole_mass_mₑ": 2.1, "hole_masses_by_direction_mₑ": {"along b": 0.75, "normal to the bc plane": 16, "along c": "over 50"}, "hole_density_of_states_mass_mₑ": 7.3, "effective_density_of_valence_states_at_300_K_per_cm3": 5e+20, "valence_top_at": "near k = (0.67, 0, −0.11)", "distance_to_the_next_valence_band_eV": 0.01}, "structure": {"cell": {"a": 12.014, "b": 5.499, "c": 9.952, "beta": 90.57}, "sites": [["Ho", "2a", 0, 0, 0], ["Ho", "4i", 0.2891, 0, 0.9004], ["Ho", "4i", 0.4053, 0, 0.2224], ["Te", "4i", 0.0907, 0, 0.3307], ["Cl", "2d", 0, 0.5, 0.5], ["Cl", "4i", 0.1631, 0, 0.6578], ["O", "4i", 0.2391, 0, 0.294], ["O", "8j", 0.0589, 0.2453, 0.1998], ["O", "8j", 0.1441, 0.2534, 0.9426]], "relaxed_in": "r²SCAN", "starting_structure": "a guess, made by putting other elements into another crystal's structure, and relaxing or resizing it with learned potentials"}, "ground_state": {"method": "r²SCAN", "program": "our DFT code", "energy_above_hull_meV_per_atom": 0, "magnetic_order_without_4f_moments": "none"}, "notes_on_the_results": {"notes": ["Holes, whose edge lies at a point near k = (0.67, 0, −0.11): 0.75 mₑ along b, 16.5 normal to the bc plane and 120 along c, with a harmonic mean of 2.13. Their density-of-states mass, with all bands and valleys, is 7.35 mₑ. At the edge's own wavevector, the next band lies 0.13 eV lower. Among the states within 0.1 eV of the edge, that vertical distance falls to about 0.01 eV.", "HSE06 puts the conduction bottom near k = (0, 0.52, 0.49), so the electrons' masses may differ from these.", "HSE06 puts the valence top near k = (0, 0.52, 0.49), so the holes' masses may differ from these."]}, "run_times": {"this_property": ["Our DFT code, r²SCAN single point with band energies, 5 runs (20 atoms, 30 k-points): from 19 s (bands at 53 k-points) to 81 s (bands at 320 k-points) on 16 vCPUs (Intel Xeon), summing to 3.6 min.", "Our DFT code, r²SCAN single point with band energies (20 atoms, 30 k-points, bands at 2 k-points): 27 s on 4 vCPUs (Intel Xeon).", "BoltzTraP2, band interpolation and Boltzmann transport (20 atoms, 8 bands, 573 irreducible k-points): 8 s on 4 vCPUs (Intel Xeon).", "Together these used 60 vCPU-minutes."]}}